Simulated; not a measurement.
{"reaction": "NiCl2 + NH3 → NiH(NH2)Cl2", "what": "Oxidative addition in the gas: the metal inserts into the N–H bond of NH3.", "about": "One reaction of two uncharged molecules in the gas. The first is a precursor for atomic layer or chemical vapour deposition, a fragment of one or the product of its earlier exchanges, and the other a co-reactant, etchant, by-product or radical that it may meet. Such reactions run where doses overlap, and are only analogues of those on a surface. The reaction was listed by rule, so the same pair may react faster in another way, and its molecules may never have been made. Each is taken as a monomer, though some, such as BH3 and many of Al's, dimerise. Formulas show which atoms are joined, and no multiple bonds.", "method": {"program": "PySCF 2.15.1, in Gaussian basis sets with density fitting. Elements beyond Kr have scalar-relativistic core potentials, and lighter ones no relativity.", "search": "The learned potential OrbMol-v2 searched each molecule's shapes, conformers and spins. It sought the path from random guesses with the bonds half made, and by drawing the free molecules together, and followed each saddle down on both sides. Isomers of one complex are taken to interconvert freely.", "structures": "The lowest few forms of each molecule and the lowest path's saddles were relaxed in ωB97X-D3(BJ), in def2-TZVP with def2-SVP on C and H. So were that path's intermediates, and the reactants' complex and the deepest one where the potential binds them by over 34 kJ/mol, in one whole spin. That functional also gave the harmonic vibrations (by finite differences), the dipoles, the Mayer bond orders and the Hirshfeld charges, whose free atoms are spherical, spin-restricted Hartree–Fock ones. A structure that is marked as repeated is ωB97X-V's instead, as are its vibrations.", "energies": "Single points on those structures in def2-TZVPD, with no counterpoise correction. ωB97M-V is the main method, and each molecule has the spin that is lowest in it. Open shells are unrestricted, and so is a singlet saddle, pair's complex or molecule with a partly filled d shell, where ωB97X-D3(BJ) finds that lower. Those states were tested for stability only in that functional, from which the others start. The d⁰ molecules of Cr, Ru and Os were tested too, unless a doubt says otherwise, but are taken as open shells only where all four functionals prefer that by 8 kJ/mol or more, since exact exchange favours it. Other singlet molecules are restricted and untested. r²SCAN has no exact exchange, and usually puts barriers too low. Spin–orbit coupling is left out, but for the levels of free O, OH and halogen atoms, which are from separate first-order PBE0 runs in our DFT code.", "thermal_terms": "Ideal gases at 1 bar, of rigid rotors with unscaled harmonic vibrations, each in one conformer. The entropy of modes under about 100 cm⁻¹ is damped by Grimme's formula. All the methods share these terms.", "rates": "Transition-state theory from the free reactants over each saddle, with Eckart's tunnelling. That is in series with their meeting, as hard spheres 5 Å across, and with the products' parting, by detailed balance with such a meeting (or for a single product, with its falling apart at kT/h). They're forward rates, in the limit of high pressure, with any complex in a steady state. An error of 10 kJ/mol changes one eightfold at 300 °C. The shared entropies' error can be tenfold too, and isn't in the spread."}, "known_errors": ["Against measurements on small molecules, ωB97M-V missed three of our five marks. Its reaction enthalpies are off by 7 kJ/mol on average (8%) in 27 cases with no transition metal, which passed, and by 20 (24%) in 14 with one, which missed. Its 16 rates of abstraction are off threefold on average, which passed. Its 12 other rates are off twentyfold, and their changes between like cases by 106%, which missed. The worst are its only two of transition metals: Ti(NMe2)4 with NH3 is ten million times too slow, for no known reason, and Fe(CO)4 with H2, which changes spin, 20,000 times too fast. Its 20 activation energies are off by 7 kJ/mol (42%), which missed. In that order CCSD(T), which lacks that Ti case, is off by 6%, 16%, elevenfold, eightfold and 21%. Four more cases have no calculated rate. Nearly all the rates are of silanes and germanes, and none is of Mo, W, Ru, Rh or Ir, nor of an exchange between centres, a silylation, an addition to an oxo or a transfer of O.", "In 47 random cases with a rate, most of them small, a separate search from other random starts gave one over ten times higher in 1 (2%), by 300,000 times, and over ten times lower in 2.", "DFT refines only the potential's lowest saddle for a stage, unless that fails. "], "molecules": {"NiCl2": {"spin": "triplet", "charges_e": ["Ni +0.41"], "dipole_D": 0.01, "symmetry_number": 2}, "NH3": {"spin": "singlet", "reacting_bonds": ["N–H 1.01 Å, order 1.00"], "charges_e": ["N -0.33"], "dipole_D": 1.7, "symmetry_number": 3}, "NiH(NH2)Cl2": {"repeated": "So it was repeated in ωB97X-V, which gave any structure and vibrations here. ", "spin": "singlet", "other_spins_over_it_kJ_mol": {"triplet": {"ωB97M-V": 11.8, "PW6B95-D3(BJ)": 16.0, "PBE0-D3(BJ)": 11.6, "r²SCAN-D4": 30.9}}, "reacting_bonds": ["Ni–N 1.82 Å, order 0.94", "Ni–H 1.40 Å, order 0.81"], "charges_e": ["Ni +0.28"], "dipole_D": 2.46, "symmetry_number": 1}}, "the_parted_bond_in_the_product": "N–H 2.39 Å, order 0.06", "reaction_enthalpy_at_298_K_kJ_mol": {"ωB97M-V": 213.6, "PW6B95-D3(BJ)": 206.3, "PBE0-D3(BJ)": 198.0, "r²SCAN-D4": 123.5, "range": "90.1 kJ/mol, 49% of their mean size", "signs": "agree"}, "of_which_zero_point_kJ_mol": -5.7, "reaction_entropy_at_298_K_J_mol_K": -130.0, "ωB97M-V_reaction_free_energy_at_1_bar_kJ_mol": {"100 °C": 261.7, "200 °C": 273.9, "300 °C": 285.6, "400 °C": 297.0}, "paths": [{"whole_spin": "singlet", "tries": 192, "path": "The lowest found. A lower one may exist.", "stages": [{"repeated": "So it was repeated in ωB97X-V, which gave any structure and vibrations here. ", "saddle_between": "the reactants' complex and the product, by descents in DFT", "imaginary_mode_cm-1": "519i", "enthalpy_over_the_free_reactants_at_298_K_kJ_mol": {"ωB97M-V": 215.0, "PW6B95-D3(BJ)": 211.1, "PBE0-D3(BJ)": 204.4, "r²SCAN-D4": 131.8, "range": "83.2 kJ/mol, 44% of their mean size", "signs": "agree"}, "of_which_zero_point_kJ_mol": -3.5, "entropy_at_298_K_J_mol_K": -143.6, "parting": ["N–H 1.95 Å, order 0.20"], "forming": ["Ni–N 1.78 Å, order 1.04", "Ni–H 1.40 Å, order 0.72"], "charge_on_the_first_reactants_atoms_e": -0.13, "structure_Å": "Ni 0.00 0.00 0.00; Cl 0.25 1.74 1.12; Cl -0.55 -1.35 -1.49; N 1.05 -1.07 0.95; H 1.79 -0.55 1.42; H 1.28 0.14 -0.56; H 1.47 -1.79 0.36"}]}, {"whole_spin": "triplet", "tries": 192, "path": "The lowest found, which DFT didn't confirm whole, so it has no rate. A lower one may exist.", "stages": [{"no_saddle_in_DFT": "The potential has one between the reactants' complex and the product. DFT converged one from it, but its descents didn't reach those minima.", "electronic_energy_of_the_potentials_saddle_over_the_free_reactants_kJ_mol": {"ωB97M-V": 243.6, "PW6B95-D3(BJ)": 239.0, "PBE0-D3(BJ)": 225.7, "r²SCAN-D4": 169.7, "range": "73.9 kJ/mol, 34% of their mean size", "signs": "agree"}}], "lowest_complexes_found": [{"what": "the reactants' complex", "enthalpy_over_the_free_reactants_at_298_K_kJ_mol": {"ωB97M-V": -122.6, "PW6B95-D3(BJ)": -116.3, "PBE0-D3(BJ)": -123.2, "r²SCAN-D4": -120.8, "range": "6.9 kJ/mol, 6% of their mean size", "signs": "agree"}, "entropy_at_298_K_J_mol_K": -111.2, "parting": ["N–H 1.02 Å, order 0.98"], "forming": ["Ni–N 2.04 Å, order 0.47", "Ni–H 2.58 Å, order 0.00"], "charge_on_the_first_reactants_atoms_e": -0.29, "spin_on_them": 1.92}]}], "rates": {"whole_spin": "singlet", "°C": [100, 200, 300, 400], "log10_rate_constant_cm3_per_molecule_and_s": {"ωB97M-V": [-44.0, -37.4, -33.0, -29.9], "PW6B95-D3(BJ)": [-43.4, -36.9, -32.6, -29.6], "PBE0-D3(BJ)": [-42.4, -36.1, -32.0, -29.0], "r²SCAN-D4": [-32.2, -28.1, -25.4, -23.4], "range": [11.8, 9.3, 7.6, 6.5]}, "ωB97M-V_log10_chance_per_collision": [-34.7, -28.2, -23.8, -20.8], "ωB97M-V_limited_at_300_°C_by": "a saddle", "ωB97M-V_tunnelling_factor_at_the_highest_saddle": [1.1, 1.1, 1.0, 1.0]}, "doubts": ["A single product has to lose its energy in collisions, so at a reactor's low pressure the rate can be far lower, or the product may fall apart in another way.", "Some of these results are doubtful; see the notes after them."], "notes_on_the_results": {"doubts": ["NiH(NH2)Cl2 mixes spins (⟨S²⟩ is 0.29 in ωB97M-V, for 0), so one determinant describes it poorly, and nothing was projected out.", "In ωB97X-D3(BJ) NiH(NH2)Cl2 has a triplet form at least 349 kJ/mol lower, in which a new H–N bond has formed and a ligand has left the Ni, so it may not last.", "The rate is the singlet path's, which the reactants in their lowest spins can reach only by a change of spin. That crossing wasn't calculated, and can make it far slower.", "At 100 °C and 1 bar a complex's free energy in ωB97M-V is 81 kJ/mol under both the free reactants' and the products'. So once collisions have cooled it the pair can be held there, and the products may come far more slowly than this rate, which counts only free reactants."]}, "run_times": ["search over shapes, conformers and spins, with the learned potential OrbMol-v2, 3 runs (3 to 7 atoms): 12 to 44 s each on 4 vCPUs (AMD EPYC, Intel Xeon).", "ωB97X-D3(BJ) relaxations and vibrations, and single points in four functionals, in PySCF, 2 runs (3 to 7 atoms): 596 to 2,273 s each on 16 vCPUs (AMD EPYC).", "ωB97X-D3(BJ) relaxations and vibrations, and single points in four functionals, in PySCF (4 atoms): 16 s on 4 vCPUs (AMD EPYC).", "search for a reaction's path, with the learned potential OrbMol-v2, 4 runs (7 atoms): 109 to 199 s each on 16 vCPUs (AMD EPYC, Intel Xeon).", "ωB97X-D3(BJ) saddle search and vibrations, and single points in four functionals, in PySCF, 2 runs (7 atoms): 727 to 3,066 s each on 8 vCPUs (AMD EPYC).", "ωB97X-V saddle search and vibrations, and single points in four functionals, in PySCF (7 atoms): 683 s on 16 vCPUs (AMD EPYC).", "ωB97X-D3(BJ) relaxation of a complex, its vibrations, and single points in four functionals, in PySCF (7 atoms): 682 s on 8 vCPUs (Intel Xeon).", "ωB97X-V relaxations and vibrations, and single points in four functionals, in PySCF (7 atoms): 548 s on 16 vCPUs (Intel Xeon)."]}